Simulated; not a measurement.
{"series": "Adsorption of SiF2 on bare oxides", "what_changes": "the oxide", "about": "These values are gathered from the members' own records, and the series may have further members that aren't given here. A pair of members is compared in the methods that have both. The methods disagree on it if two put it in opposite orders, each by more than any stated margin, and it's otherwise too close to tell if one is within that margin. Signs are counted likewise. A percentage is null where the mean size is within the margin. Agreement between methods doesn't show that they're right.", "quantities": [{"quantity": "adsorption energy, in eV", "methods_and_checks": ["Plane-wave PAW DFT, with one adsorbate in a periodic slab's cell. A learned potential proposed the poses, r²SCAN+rVV10 relaxed the best, and the other functionals took its lowest structure, which they relaxed again on metals and left as it was elsewhere, so another form may be lower in them. Each value is for the lowest structure found in which the adsorbate stays whole, counted from the clean slab and the free adsorbate, and is negative for binding. A member that reacted in every start, or in effect in its lowest structure, is missing. Reactions weren't searched for and no barrier was calculated, so a member with no remark on a lower product may be only metastable too. Members can also differ in their cell, as each one's coverage shows, and unlike surfaces in their slab's thickness and in how fully they're ended."], "members": [{"member": "bare α-Al₂O₃(0001)", "note": "0.7 per nm²; Si bonded to the surface's O at 1.77 Å, with 1 Si–F bond much stretched; the search also met a lower product of a reaction, at -3.72 eV in r²SCAN+rVV10; its class is unchecked against measurements; its own record has a doubt", "r²SCAN+rVV10": -2.1, "rev-vdW-DF2": -1.82, "RPBE-D3": -1.67, "HSE06-D3": -2.0, "ωB97M-V": -1.9}, {"member": "bare anatase TiO₂(101)", "note": "0.9 per nm²; Si bonded to the surface's O at 1.63 Å; on a denser k-mesh than usual; this state may have a partly filled band, so its energy may depend more than usual on the coverage; its class is unchecked against measurements; its own record has a doubt", "r²SCAN+rVV10": -3.53, "rev-vdW-DF2": -3.01, "RPBE-D3": -2.75}, {"member": "bare monoclinic ZrO₂(-111)", "note": "0.8 per nm²; F bonded to the surface's Zr at 2.23 Å; its class is unchecked against measurements", "r²SCAN+rVV10": -2.64, "rev-vdW-DF2": -2.23, "RPBE-D3": -1.89, "HSE06-D3": -2.61, "ωB97M-V": -2.67}, {"member": "bare monoclinic HfO₂(-111)", "note": "0.8 per nm²; F bonded to the surface's Hf at 2.20 Å; its class is unchecked against measurements", "r²SCAN+rVV10": -2.75, "rev-vdW-DF2": -2.29, "RPBE-D3": -1.94, "HSE06-D3": -2.68, "ωB97M-V": -2.76}], "agreement": {"margin": 0.05, "all methods": {"on_each_member's_sign": {"agree": 4, "disagree": 0}, "on_each_pair's_order": {"agree": 5, "disagree": 0, "too_close_to_tell": 1}}, "rev-vdW-DF2 against r²SCAN+rVV10": {"on_each_member's_sign": {"agree": 4, "disagree": 0}, "on_each_pair's_order": {"agree": 6, "disagree": 0}, "mean_difference": 0.418, "mean_absolute_difference_as_percent_of_the_mean_size": 15.2, "mean_absolute_difference_in_changes_between_members_as_percent_of_their_mean_size": 17.5}, "RPBE-D3 against r²SCAN+rVV10": {"on_each_member's_sign": {"agree": 4, "disagree": 0}, "on_each_pair's_order": {"agree": 5, "disagree": 0, "too_close_to_tell": 1}, "mean_difference": 0.693, "mean_absolute_difference_as_percent_of_the_mean_size": 25.1, "mean_absolute_difference_in_changes_between_members_as_percent_of_their_mean_size": 26.6}, "HSE06-D3 against r²SCAN+rVV10": {"on_each_member's_sign": {"agree": 3, "disagree": 0}, "on_each_pair's_order": {"agree": 3, "disagree": 0}, "mean_difference": 0.0667, "mean_absolute_difference_as_percent_of_the_mean_size": 2.7, "mean_absolute_difference_in_changes_between_members_as_percent_of_their_mean_size": 10.8}, "ωB97M-V against r²SCAN+rVV10": {"on_each_member's_sign": {"agree": 3, "disagree": 0}, "on_each_pair's_order": {"agree": 3, "disagree": 0}, "mean_difference": 0.0533, "mean_absolute_difference_as_percent_of_the_mean_size": 3.2, "mean_absolute_difference_in_changes_between_members_as_percent_of_their_mean_size": 35.4}}}]}